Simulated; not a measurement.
{"series": "Diffusion of F along grain boundaries of Ir (fcc)", "what_changes": "the boundary", "about": "These values are gathered from the members' own records, and the series may have further members that aren't given here. A pair of members is compared in the methods that have both. The methods disagree on it if two put it in opposite orders, each by more than any stated margin, and it's otherwise too close to tell if one is within that margin. Signs are counted likewise. A percentage is null where the mean size is within the margin. Agreement between methods doesn't show that they're right.", "quantities": [{"quantity": "activation energy in the easiest direction, in eV", "methods_and_checks": ["r²SCAN forms and saddles in the DFT code, from a learned potential's search, with the other methods as single points on those structures, scaled to their own lattices. They're at 0 K, with one defect in a small periodic cell. Each activation energy counts from the lowest state in its own cell, so a boundary that binds the mover can have a higher one than the crystal and still carry more. H, B, C, N and O were made to travel only as interstitials. This sort missed its lab check, of activation energies in metals. Differences between guests in one metal were off by 0.41 eV, or 148% of their measured size. Differences between metals' self-diffusion were off by 0.50 eV, or 54% of their measured size. Most guests' measurements are of the triple product, which includes segregation, and were compared with the route's top over the guest in the perfect crystal. The median of three of our higher-energy boundaries stood for a polycrystal. Each was taken in its easiest direction, though a real polycrystal needs the harder ones too."], "members": [{"member": "Σ3 (111)[1-10] symmetric tilt boundary", "r²SCAN": 2.46, "PBEsol": 2.95, "RPBE": 2.38}, {"member": "Σ11 (113)[1-10] symmetric tilt boundary", "r²SCAN": 2.78, "PBEsol": 2.6, "RPBE": 2.51}, {"member": "Σ3 (112)[1-10] symmetric tilt boundary", "r²SCAN": 2.13, "PBEsol": 1.85, "RPBE": 1.97}, {"member": "Σ9 (221)[1-10] symmetric tilt boundary", "r²SCAN": 1.39, "PBEsol": 1.18, "RPBE": 1.31}, {"member": "Σ5 (001) twist boundary", "note": "For F as an interstitial, at the boundary: in this narrow cell it can travel through its periodic image, by a closed row of displaced atoms or by leaving a part of itself behind, which is no lone defect's route. Such forms, and the hops whose proposed paths do so, were set aside, though one such form lies 0.23 eV lower in r²SCAN, at the relaxations' settings. ", "r²SCAN": 2.22, "PBEsol": 2.31, "RPBE": 1.97}, {"member": "Σ7 (321)[-111] symmetric tilt boundary", "r²SCAN": 1.87, "PBEsol": 1.76, "RPBE": 1.8}, {"member": "Σ9 (114)[1-10] symmetric tilt boundary", "r²SCAN": 0.98, "PBEsol": 0.84, "RPBE": 0.96}, {"member": "Σ5 (210)[001] symmetric tilt boundary", "r²SCAN": 1.42, "PBEsol": 1.43, "RPBE": 1.29}, {"member": "Σ5 (310)[001] symmetric tilt boundary", "r²SCAN": 1.48, "PBEsol": 1.39, "RPBE": 1.47}], "agreement": {"margin": 0.05, "all methods": {"on_each_member's_sign": {"agree": 9, "disagree": 0}, "on_each_pair's_order": {"agree": 32, "disagree": 1, "too_close_to_tell": 3}}, "PBEsol against r²SCAN": {"on_each_member's_sign": {"agree": 9, "disagree": 0}, "on_each_pair's_order": {"agree": 33, "disagree": 1, "too_close_to_tell": 2}, "mean_difference": -0.0467, "mean_absolute_difference_as_percent_of_the_mean_size": 9.6, "mean_absolute_difference_in_changes_between_members_as_percent_of_their_mean_size": 34.8}, "RPBE against r²SCAN": {"on_each_member's_sign": {"agree": 9, "disagree": 0}, "on_each_pair's_order": {"agree": 34, "disagree": 0, "too_close_to_tell": 2}, "mean_difference": -0.119, "mean_absolute_difference_as_percent_of_the_mean_size": 6.4, "mean_absolute_difference_in_changes_between_members_as_percent_of_their_mean_size": 15.5}}}, {"quantity": "segregation energy of the lowest state, in eV (negative where it's bound)", "methods_and_checks": ["r²SCAN forms and saddles in the DFT code, from a learned potential's search, with the other methods as single points on those structures, scaled to their own lattices. They're at 0 K, with one defect in a small periodic cell. Each activation energy counts from the lowest state in its own cell, so a boundary that binds the mover can have a higher one than the crystal and still carry more. H, B, C, N and O were made to travel only as interstitials. This sort missed its lab check, of activation energies in metals. Differences between guests in one metal were off by 0.41 eV, or 148% of their measured size. Differences between metals' self-diffusion were off by 0.50 eV, or 54% of their measured size. Most guests' measurements are of the triple product, which includes segregation, and were compared with the route's top over the guest in the perfect crystal. The median of three of our higher-energy boundaries stood for a polycrystal. Each was taken in its easiest direction, though a real polycrystal needs the harder ones too."], "members": [{"member": "Σ3 (111)[1-10] symmetric tilt boundary", "r²SCAN": -0.27, "PBEsol": -0.27, "RPBE": -0.26}, {"member": "Σ11 (113)[1-10] symmetric tilt boundary", "r²SCAN": -1.23, "PBEsol": -1.09, "RPBE": -1.08}, {"member": "Σ3 (112)[1-10] symmetric tilt boundary", "r²SCAN": -1.44, "PBEsol": -1.34, "RPBE": -1.31}, {"member": "Σ9 (221)[1-10] symmetric tilt boundary", "r²SCAN": -1.78, "PBEsol": -1.74, "RPBE": -1.66}, {"member": "Σ5 (001) twist boundary", "note": "For F as an interstitial, at the boundary: in this narrow cell it can travel through its periodic image, by a closed row of displaced atoms or by leaving a part of itself behind, which is no lone defect's route. Such forms, and the hops whose proposed paths do so, were set aside, though one such form lies 0.23 eV lower in r²SCAN, at the relaxations' settings. ", "r²SCAN": -1.6, "PBEsol": -1.49, "RPBE": -1.46}, {"member": "Σ7 (321)[-111] symmetric tilt boundary", "r²SCAN": -1.66, "PBEsol": -1.64, "RPBE": -1.54}, {"member": "Σ9 (114)[1-10] symmetric tilt boundary", "r²SCAN": -1.66, "PBEsol": -1.58, "RPBE": -1.54}, {"member": "Σ5 (210)[001] symmetric tilt boundary", "r²SCAN": -1.4, "PBEsol": -1.43, "RPBE": -1.34}, {"member": "Σ5 (310)[001] symmetric tilt boundary", "r²SCAN": -1.74, "PBEsol": -1.67, "RPBE": -1.65}], "agreement": {"margin": 0.05, "all methods": {"on_each_member's_sign": {"agree": 9, "disagree": 0}, "on_each_pair's_order": {"agree": 32, "disagree": 0, "too_close_to_tell": 4}}, "PBEsol against r²SCAN": {"on_each_member's_sign": {"agree": 9, "disagree": 0}, "on_each_pair's_order": {"agree": 32, "disagree": 0, "too_close_to_tell": 4}, "mean_difference": 0.0589, "mean_absolute_difference_as_percent_of_the_mean_size": 4.6, "mean_absolute_difference_in_changes_between_members_as_percent_of_their_mean_size": 14.6}, "RPBE against r²SCAN": {"on_each_member's_sign": {"agree": 9, "disagree": 0}, "on_each_pair's_order": {"agree": 33, "disagree": 0, "too_close_to_tell": 3}, "mean_difference": 0.104, "mean_absolute_difference_as_percent_of_the_mean_size": 7.4, "mean_absolute_difference_in_changes_between_members_as_percent_of_their_mean_size": 10.6}}}, {"quantity": "activation energy in the easiest direction less the perfect crystal's, in eV", "methods_and_checks": ["r²SCAN forms and saddles in the DFT code, from a learned potential's search, with the other methods as single points on those structures, scaled to their own lattices. They're at 0 K, with one defect in a small periodic cell. Each activation energy counts from the lowest state in its own cell, so a boundary that binds the mover can have a higher one than the crystal and still carry more. H, B, C, N and O were made to travel only as interstitials. This sort missed its lab check, of activation energies in metals. Differences between guests in one metal were off by 0.41 eV, or 148% of their measured size. Differences between metals' self-diffusion were off by 0.50 eV, or 54% of their measured size. Most guests' measurements are of the triple product, which includes segregation, and were compared with the route's top over the guest in the perfect crystal. The median of three of our higher-energy boundaries stood for a polycrystal. Each was taken in its easiest direction, though a real polycrystal needs the harder ones too."], "members": [{"member": "Σ3 (111)[1-10] symmetric tilt boundary", "r²SCAN": -0.48, "PBEsol": -0.32, "RPBE": -0.43}, {"member": "Σ11 (113)[1-10] symmetric tilt boundary", "r²SCAN": -0.16, "PBEsol": -0.67, "RPBE": -0.3}, {"member": "Σ3 (112)[1-10] symmetric tilt boundary", "r²SCAN": -0.81, "PBEsol": -1.42, "RPBE": -0.84}, {"member": "Σ9 (221)[1-10] symmetric tilt boundary", "r²SCAN": -1.55, "PBEsol": -2.09, "RPBE": -1.49}, {"member": "Σ5 (001) twist boundary", "note": "For F as an interstitial, at the boundary: in this narrow cell it can travel through its periodic image, by a closed row of displaced atoms or by leaving a part of itself behind, which is no lone defect's route. Such forms, and the hops whose proposed paths do so, were set aside, though one such form lies 0.23 eV lower in r²SCAN, at the relaxations' settings. ", "r²SCAN": -0.72, "PBEsol": -0.96, "RPBE": -0.84}, {"member": "Σ7 (321)[-111] symmetric tilt boundary", "r²SCAN": -1.07, "PBEsol": -1.51, "RPBE": -1.01}, {"member": "Σ9 (114)[1-10] symmetric tilt boundary", "r²SCAN": -1.96, "PBEsol": -2.43, "RPBE": -1.84}, {"member": "Σ5 (210)[001] symmetric tilt boundary", "r²SCAN": -1.51, "PBEsol": -1.84, "RPBE": -1.52}, {"member": "Σ5 (310)[001] symmetric tilt boundary", "r²SCAN": -1.46, "PBEsol": -1.88, "RPBE": -1.33}], "agreement": {"margin": 0.05, "all methods": {"on_each_member's_sign": {"agree": 9, "disagree": 0}, "on_each_pair's_order": {"agree": 32, "disagree": 1, "too_close_to_tell": 3}}, "PBEsol against r²SCAN": {"on_each_member's_sign": {"agree": 9, "disagree": 0}, "on_each_pair's_order": {"agree": 33, "disagree": 1, "too_close_to_tell": 2}, "mean_difference": -0.378, "mean_absolute_difference_as_percent_of_the_mean_size": 38.3, "mean_absolute_difference_in_changes_between_members_as_percent_of_their_mean_size": 34.7}, "RPBE against r²SCAN": {"on_each_member's_sign": {"agree": 9, "disagree": 0}, "on_each_pair's_order": {"agree": 33, "disagree": 0, "too_close_to_tell": 3}, "mean_difference": 0.0133, "mean_absolute_difference_as_percent_of_the_mean_size": 7.4, "mean_absolute_difference_in_changes_between_members_as_percent_of_their_mean_size": 16.2}}}, {"quantity": "activation energy of that mover's dilute flux in the easiest direction less the perfect crystal's, in eV (with the segregation energy counted)", "methods_and_checks": ["r²SCAN forms and saddles in the DFT code, from a learned potential's search, with the other methods as single points on those structures, scaled to their own lattices. They're at 0 K, with one defect in a small periodic cell. Each activation energy counts from the lowest state in its own cell, so a boundary that binds the mover can have a higher one than the crystal and still carry more. H, B, C, N and O were made to travel only as interstitials. This sort missed its lab check, of activation energies in metals. Differences between guests in one metal were off by 0.41 eV, or 148% of their measured size. Differences between metals' self-diffusion were off by 0.50 eV, or 54% of their measured size. Most guests' measurements are of the triple product, which includes segregation, and were compared with the route's top over the guest in the perfect crystal. The median of three of our higher-energy boundaries stood for a polycrystal. Each was taken in its easiest direction, though a real polycrystal needs the harder ones too."], "members": [{"member": "Σ3 (111)[1-10] symmetric tilt boundary", "r²SCAN": -0.74, "PBEsol": -0.6, "RPBE": -0.68}, {"member": "Σ11 (113)[1-10] symmetric tilt boundary", "r²SCAN": -1.39, "PBEsol": -1.76, "RPBE": -1.37}, {"member": "Σ3 (112)[1-10] symmetric tilt boundary", "r²SCAN": -2.25, "PBEsol": -2.76, "RPBE": -2.15}, {"member": "Σ9 (221)[1-10] symmetric tilt boundary", "r²SCAN": -3.33, "PBEsol": -3.83, "RPBE": -3.15}, {"member": "Σ5 (001) twist boundary", "note": "For F as an interstitial, at the boundary: in this narrow cell it can travel through its periodic image, by a closed row of displaced atoms or by leaving a part of itself behind, which is no lone defect's route. Such forms, and the hops whose proposed paths do so, were set aside, though one such form lies 0.23 eV lower in r²SCAN, at the relaxations' settings. ", "r²SCAN": -2.31, "PBEsol": -2.45, "RPBE": -2.3}, {"member": "Σ7 (321)[-111] symmetric tilt boundary", "r²SCAN": -2.72, "PBEsol": -3.15, "RPBE": -2.54}, {"member": "Σ9 (114)[1-10] symmetric tilt boundary", "r²SCAN": -3.62, "PBEsol": -4.0, "RPBE": -3.39}, {"member": "Σ5 (210)[001] symmetric tilt boundary", "r²SCAN": -2.92, "PBEsol": -3.27, "RPBE": -2.86}, {"member": "Σ5 (310)[001] symmetric tilt boundary", "r²SCAN": -3.2, "PBEsol": -3.56, "RPBE": -2.99}], "agreement": {"margin": 0.05, "all methods": {"on_each_member's_sign": {"agree": 9, "disagree": 0}, "on_each_pair's_order": {"agree": 35, "disagree": 1}}, "PBEsol against r²SCAN": {"on_each_member's_sign": {"agree": 9, "disagree": 0}, "on_each_pair's_order": {"agree": 35, "disagree": 1}, "mean_difference": -0.322, "mean_absolute_difference_as_percent_of_the_mean_size": 14.1, "mean_absolute_difference_in_changes_between_members_as_percent_of_their_mean_size": 19.4}, "RPBE against r²SCAN": {"on_each_member's_sign": {"agree": 9, "disagree": 0}, "on_each_pair's_order": {"agree": 36, "disagree": 0}, "mean_difference": 0.117, "mean_absolute_difference_as_percent_of_the_mean_size": 4.7, "mean_absolute_difference_in_changes_between_members_as_percent_of_their_mean_size": 9.1}}}]}